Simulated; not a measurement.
{"formula": "RaO", "space_group": "Fm-3m", "property": "band gap", "method": {"name": "HSE06, without phonons or spin–orbit coupling, but for the values that name the coupling", "program": "dft", "known_error": "In our tests on 150 semiconductors to which it gave 1 to 4 eV, HSE06 missed the measured gap by 0.3 eV on average, and was up to about 1 eV too narrow in ionic ones."}, "notes": ["The change that spin–orbit coupling makes to the gap is from HSE06 made self-consistent with it.", "In our tests on 16 gaps under 4 eV, HSE06 with the coupling was 0.2 eV narrower than measured on average, and it can be 1 eV narrower in an ionic crystal.", "The remaining notes are on the crystal's structure and ground state.", "Nearly all the compounds of Ra from which the hull is built are copies of like elements' compounds, so a missing competing phase is likelier than usual."], "structure": {"cell": {"a": 5.731}, "sites": [["Ra", "4a", 0, 0, 0], ["O", "4b", 0.5, 0.5, 0.5]], "relaxed_in": "r²SCAN", "starting_structure": "a guess, made by putting other elements into another crystal's structure, with its cell estimated from like compounds, by learned potentials and a fit to DFT's volumes"}, "values": {"band_gap_eV": 3.12, "gap_type": "direct", "valence_top_at": "X", "conduction_bottom_at": "X", "least_direct_gap_eV": 3.12, "band_gap_with_spin_orbit_eV": 2.97, "least_direct_gap_with_spin_orbit_eV": 2.97}, "ground_state": {"method": "r²SCAN", "program": "dft", "energy_above_hull_meV_per_atom": 0, "band_gap_eV": 2.24, "band_gap_with_spin_orbit_eV": 2.11, "magnetic_order": "none"}, "run_times": {"this_property": ["HSE06 single point with band energies (2 atoms, 6×6×6 k-mesh, bands at 1 k-point): 10 s on 16 vCPUs (Intel Xeon).", "HSE06 single point (2 atoms, 4×4×4 k-mesh): 4 s on 16 vCPUs (Intel Xeon).", "HSE06+SOC single point (2 atoms, 4×4×4 k-mesh): 21 s on 16 vCPUs (Intel Xeon).", "Together these used 9.3 vCPU-minutes."]}}